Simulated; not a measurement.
{"formula": "Lu2PtSi", "space_group": "Amm2", "property": "Bader charges", "method": {"name": "r²SCAN, with Bader's analysis of the density", "program": "our DFT code", "known_error": "In our tests on over 100 crystals, our DFT code's and VASP's mean charges of an element differed by 0.01 e in the median, and by about 0.3 e at most, in perchlorates, where our DFT code's match a calculation with all the electrons."}, "notes": ["A Bader charge is not an oxidation state: in a salt it's usually smaller, and in an alloy it also counts how the atoms share the space.", "Our own script averages the atoms' charges, and gives any maximum of the density on a bond between two like atoms of a non-metal or metalloid to those atoms.", "Electrons between the atoms, as in an electride, count as an atom's unless the density has a maximum there.", "The values leave out spin–orbit coupling."], "structure": {"cell": {"a": 4.124, "b": 3.849, "c": 10.437}, "sites": [["Lu", "2a", 0, 0, 0], ["Lu", "2b", 0.5, 0, 0.2843], ["Pt", "2a", 0, 0, 0.7202], ["Si", "2b", 0.5, 0, 0.5653]], "relaxed_in": "r²SCAN", "starting_structure": "a guess, made by putting other elements into another crystal's structure, and relaxing or resizing it with learned potentials"}, "values": {"mean_charges_e": {"Lu": 1.65, "Pt": -2.01, "Si": -1.28}, "mean_basin_volumes_Å3": {"Lu": 15.0, "Pt": 28.5, "Si": 24.2}}, "ground_state": {"method": "r²SCAN", "program": "our DFT code", "energy_above_hull_meV_per_atom": 2, "magnetic_order": "none"}, "run_times": {"this_property": ["Our DFT code, r²SCAN single point with Bader charges (4 atoms, 2,560 k-points): 96 s on 4 vCPUs (Intel Xeon)."]}}